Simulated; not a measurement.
{"property": "binding of a point defect to a dislocation", "host": "Mo", "host_structure": "bcc", "dislocation": "1/2⟨111⟩ screw dislocation", "burgers_vector": "1/2⟨111⟩, 2.71 Å long", "line": "⟨111⟩", "defect": "Cu in place of Mo", "series": ["Substitutes for Mo, and its vacancy, at the 1/2⟨111⟩ screw dislocation in Mo, by defect", "Cu in place of Mo at the dislocations of Mo, by dislocation", "Substitutional Cu at the 1/2⟨111⟩ screw dislocation in bcc elements, by host"], "definition": "The defect's energy in the perfect crystal less that at its best place found at the core, each over the same cell without it, so that a positive value means attraction. The defect is defined by the atoms added and removed, and may take any shape.", "cell": "A periodic cell of 693 atoms, 8.1 Å long along the line, has two straight dislocations of opposite sign. Each lies 24 Å from the nearest other, and the cell was strained to cancel its mean normal stresses across the line, which leaves shear stresses of up to 0.2 GPa. One dislocation takes the defect.", "method": "Plane-wave PAW DFT in our DFT code, at 0 K, with no vibrations or spin–orbit coupling. Every run has a cutoff of 330 eV (the middle of its fade, and below the program's default for many elements) and Gaussian smearing of 0.25 eV. PBEsol relaxed the structures, at its own lattice. The values in r²SCAN and RPBE are single points on those, scaled to each one's own volume. Each supercell's energy follows our DFT code's search for lower electronic states, magnetic ones included. The reference is a perfect supercell of 216 atoms with the same length along the line. Forces are under 0.02 eV/Å, with the atoms over 11 Å across the line from the defect held, on a 1×1×2 k-mesh that is shifted by a quarter step. Half-shifted meshes of 2×2×6 and 3×3×8 in the two cells, run from the same moments with no new search, change PBEsol's binding by +0.07 eV, which is added to each method's value. They also decide between places within 0.08 eV.", "search": "At the core the learned potential PET-MAD made 23 relaxations, from unlike sites and from random leaps. DFT relaxed 4 structures: the lowest of those and some sites picked for their strain or bonding. The perfect crystal was searched likewise, with 1 in DFT.", "known_errors": "This kind of calculation narrowly missed its check against measurements. r²SCAN gave 9 of 13 bindings within a factor of 1.5 (median error 18%), while H in Al, N in Fe, O in Ta and Ag in Al were 36 to 70% too weak. Differences between like cases had 13 of 16 signs right, but a median error of 53%, where 50% was allowed. That covers only the hosts Al, Fe, Ni, Cu, Ag, Ta and W. In a test with embedded-atom potentials, this cell bound a vacancy 0% more strongly in W and 6% more strongly in Fe than a cell over twice as wide. In 5 DFT repeats, a line at least half as long again changed the binding by 0.015 eV (3%) on average. In 11 random cases, a search twice as wide and from another seed changed none by over 0.03 eV (3%). On nine bindings in Al, Cu, Mo and W, eight of them in smaller cells, r²SCAN in VASP differed by 0.012 eV (2%) on average, and by at most 0.035 eV (9%). On 27 in Al, Nb and Ta it differed by 0.029 eV (4%) on average, and most for Fe, whose moments differed too: by 0.12 eV (14%) in Ta, and by 0.23 eV in Nb, where our DFT code found no binding. In 58 tests of r²SCAN, PBEsol and RPBE on small cells, these settings gave forces within 0.5% of those at 600 eV with the default cores.", "binding_energy_eV": {"PBEsol": 0.76, "r²SCAN": 0.81, "RPBE": 0.74}, "agreement": "All find attraction. They span 0.07 eV, or 9% of their mean size.", "by_place": {"about": "PBEsol's binding at each unlike place that it relaxed, on the relaxations' mesh, plus the finer meshes' change of the best place's binding. So the other rows can be 0.1 eV off.", "columns": ["x from the core's middle (Å)", "y", "the clean site's volume (% over the crystal's)", "nearest atoms", "binding (eV)"], "rows": [[0.0, 1.6, 3.3, "12 Mo at 2.62–3.26 Å", 0.76], [0.0, -3.1, 1.6, "12 Mo at 2.60–3.07 Å", 0.54], [0.0, 10.4, -0.2, "14 Mo at 2.68–3.19 Å", 0.15], [-12.9, -11.8, 0.1, "14 Mo at 2.72–3.10 Å", 0.06, "between the dislocations"]]}, "structures_in_PBEsol": {"about": "Of the main states. Atoms are given in Å from the guest, with z along the line, and at the core y normal to {110}. The crystal's nearest neighbours are 2.71 Å apart. A Löwdin charge depends on its basis, and suits only a comparison of the two places.", "clean_core": {"atoms_unlike_the_crystal's_by_common_neighbour_analysis_in_2.71_ang_of_line": {"other": 3}}, "at_the_core": {"ang_from_the_core's_middle": 1.6, "clean_site's_Voronoi_volume_percent_over_the_crystal's": 3.3, "nearest_atoms": "12 Mo at 2.62–3.26 Å", "ang_off_its_site": 0.08, "host_atoms_that_moved_over_0.3_bonds": 0, "Lowdin_charge_e": 0.58, "moment_added_to_the_cell_muB": 0.0, "atoms": ["Cu 0.00 0.00 0.00", "Mo -2.58 -0.10 -0.39", "Mo 2.59 -0.10 0.35", "Mo -0.05 -0.08 2.71", "Mo 0.05 -0.08 -2.72", "Mo -1.31 2.12 1.09", "Mo 1.32 2.12 -1.12", "Mo 1.29 -2.27 0.86", "Mo -1.28 -2.27 -0.90", "Mo 1.25 2.09 1.58", "Mo -1.24 2.09 -1.61", "Mo -1.31 -2.34 1.80", "Mo 1.32 -2.34 -1.85", "Mo -2.63 -0.11 2.32", "Mo 2.64 -0.11 -2.36", "Mo 2.58 -0.11 3.07", "Mo -2.57 -0.11 -3.11"]}, "in_the_perfect_crystal": {"nearest_atoms": "14 Mo at 2.72–3.08 Å", "ang_off_its_site": 0.0, "host_atoms_that_moved_over_0.3_bonds": 0, "Lowdin_charge_e": 0.59, "moment_added_to_the_cell_muB": 0.0, "atoms": ["Cu 0.00 0.00 0.00", "Mo -1.29 -2.22 0.91", "Mo -2.57 0.00 -0.91", "Mo 1.29 2.22 -0.91", "Mo 2.57 0.00 0.91", "Mo 0.00 0.00 -2.73", "Mo 0.00 0.00 2.73", "Mo 1.29 -2.23 -0.91", "Mo -1.29 2.23 0.91", "Mo 1.25 -2.17 1.78", "Mo -1.25 2.17 -1.78", "Mo -1.26 -2.17 -1.78", "Mo 1.26 2.18 1.78", "Mo -2.51 0.00 1.78", "Mo 2.51 0.00 -1.78"]}}, "run_times": ["PBEsol relaxation of the host alone in the dipole's cell, with a search for lower electronic states, in our DFT code (693 atoms): 229 s on one H100.", "a search of a defect's sites and shapes, with the learned potential PET-MAD, 2 runs (216 to 693 atoms): 85 to 95 s each on 16 vCPUs (AMD EPYC).", "PBEsol relaxation of the defect in the dipole's cell, with a search for lower electronic states, in our DFT code, 4 runs (693 atoms): 221 to 239 s each on one H200.", "PBEsol single point of the host alone in the dipole's cell, on a finer mesh, in our DFT code (693 atoms): 78 s on one H200.", "PBEsol single point of the defect in the dipole's cell, on a finer mesh, in our DFT code (693 atoms): 85 s on one H200.", "r²SCAN single point of the defect in the dipole's cell, with a search for lower electronic states, in our DFT code (693 atoms): 340 s on one H200.", "r²SCAN single point of the host alone in the dipole's cell, with a search for lower electronic states, in our DFT code (693 atoms): 332 s on one H200.", "RPBE single point of the defect in the dipole's cell, with a search for lower electronic states, in our DFT code (693 atoms): 196 s on one H100.", "RPBE single point of the host alone in the dipole's cell, with a search for lower electronic states, in our DFT code (693 atoms): 180 s on one H200.", "PBEsol relaxation of the host alone in the perfect supercell, with a search for lower electronic states, in our DFT code (216 atoms): 694 s on 16 vCPUs (AMD EPYC).", "PBEsol relaxation of the defect in the perfect supercell, with a search for lower electronic states, in our DFT code (216 atoms): 951 s on 16 vCPUs (AMD EPYC).", "PBEsol single point of the host alone in the perfect supercell, on a finer mesh, in our DFT code (216 atoms): 24 s on one H100.", "PBEsol single point of the defect in the perfect supercell, on a finer mesh, in our DFT code (216 atoms): 26 s on one H200.", "r²SCAN single point of the defect in the perfect supercell, with a search for lower electronic states, in our DFT code (216 atoms): 1,265 s on 16 vCPUs (AMD EPYC).", "r²SCAN single point of the host alone in the perfect supercell, with a search for lower electronic states, in our DFT code (216 atoms): 1,395 s on 16 vCPUs (AMD EPYC).", "RPBE single point of the defect in the perfect supercell, with a search for lower electronic states, in our DFT code (216 atoms): 938 s on 16 vCPUs (AMD EPYC).", "RPBE single point of the host alone in the perfect supercell, with a search for lower electronic states, in our DFT code (216 atoms): 748 s on 16 vCPUs (AMD EPYC)."]}